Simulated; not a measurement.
{"series": "Pairs of an interstitial H with a defect on a site of Ga in β-Ga2O3, at the charge +1", "what_changes": "the partner", "about": "These values are gathered from the members' own records, and the series may have further members that aren't given here. A pair of members is compared in the methods that have both. The methods disagree on it if two put it in opposite orders, each by more than any stated margin, and it's otherwise too close to tell if one is within that margin. Signs are counted likewise. A percentage is null where the mean size is within the margin. Agreement between methods doesn't show that they're right.", "quantities": [{"quantity": "the relaxation volume with the Fermi level tied to the conduction band's edge, in Å³", "methods_and_checks": ["Plane-wave PAW DFT, from supercells' stresses, with each method on its own lattice. Against measurements, and as a share of their mean size, HSE06 missed the volumes of 12 dopants in Si, Ge, GaAs and diamond by 20% on average, the pressure shifts of 16 levels in Si, Ge, GaAs and InP by 19%, and the traceless dipoles of 6 defects in Si and diamond by 26%, with every clear sign right. Most of those levels' shifts are largely the band's own. No other host was checked, and so no oxide or nitride."], "members": [{"member": "Be on a site of Ga", "HSE06": 3.2, "DD-r²SCAN": 3.5, "r²SCAN": 2.5}, {"member": "Ca on a site of Ga", "HSE06": 21.6, "DD-r²SCAN": 21.3, "HSEsol": 18.0}, {"member": "Fe on a site of Ga", "HSE06": 12.0, "DD-r²SCAN": 11.7, "r²SCAN": 11.6}, {"member": "Li on a site of Ga", "HSE06": 11.7, "DD-r²SCAN": 11.4, "r²SCAN": 11.0}, {"member": "Mg on a site of Ga", "HSE06": 13.1, "DD-r²SCAN": 13.0, "HSEsol": 12.4}, {"member": "Zn on a site of Ga", "HSE06": 14.2, "DD-r²SCAN": 13.7, "r²SCAN": 12.8}], "agreement": {"margin": 0.7, "all methods": {"on_each_member's_sign": {"agree": 6, "disagree": 0}, "on_each_pair's_order": {"agree": 13, "disagree": 0, "too_close_to_tell": 2}}, "DD-r²SCAN against HSE06": {"on_each_member's_sign": {"agree": 6, "disagree": 0}, "on_each_pair's_order": {"agree": 13, "disagree": 0, "too_close_to_tell": 2}, "mean_difference": -0.2, "mean_absolute_difference_as_percent_of_the_mean_size": 2.4, "mean_absolute_difference_in_changes_between_members_as_percent_of_their_mean_size": 4.6}, "r²SCAN against HSE06": {"on_each_member's_sign": {"agree": 4, "disagree": 0}, "on_each_pair's_order": {"agree": 5, "disagree": 0, "too_close_to_tell": 1}, "mean_difference": -0.8, "mean_absolute_difference_as_percent_of_the_mean_size": 7.8, "mean_absolute_difference_in_changes_between_members_as_percent_of_their_mean_size": 9.0}, "HSEsol against HSE06": {"on_each_member's_sign": {"agree": 2, "disagree": 0}, "on_each_pair's_order": {"agree": 1, "disagree": 0}, "mean_difference": -2.15, "mean_absolute_difference_as_percent_of_the_mean_size": 12.4, "mean_absolute_difference_in_changes_between_members_as_percent_of_their_mean_size": 34.1}}}]}